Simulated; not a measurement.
{"series": "Local modes of Al on a site of Zn paired with another defect, in wurtzite ZnO", "what_changes": "the partner, with the pair's charge", "about": "These values are gathered from the members' own records, and the series may have further members that aren't given here. A pair of members is compared in the methods that have both. The methods disagree on it if two put it in opposite orders, each by more than any stated margin, and it's otherwise too close to tell if one is within that margin. Signs are counted likewise. A percentage is null where the mean size is within the margin. Agreement between methods doesn't show that they're right.", "quantities": [{"quantity": "the harmonic wavenumber of the highest local vibrational mode of the defect's light atoms and their neighbours, in cm⁻¹", "methods_and_checks": ["Plane-wave PAW DFT in VASP, by finite displacements, in cells of 64 to 224 sites. Each method relaxes the defect itself, on one fixed lattice. A mode counts as local only outside the host's phonon bands, so a defect with none may still vibrate faster than one whose mode lies in a gap between them. Another method's value is for the mode that is highest in r²SCAN, though it may not be that method's own highest. It's r²SCAN's value times their ratio, which may be from a smaller cell or fewer k-points. A small v is a vacancy. For modes of heavier atoms, r²SCAN passed a check against 45 measured lines in semiconductors, with none in an oxide. It found no mode for one. Its harmonic values of the rest were 2.0% off on average and 9% at worst, and its changes between defects in one host were 8% off, with the right sign in 269 of the 270 that were over 3%. HSE06 was about 2% off, and PBEsol and RPBE 3 to 4% too low."], "members": [{"member": "Al_Zn–v_Zn(-1)", "note": "In r²SCAN it lies 38% above the host's phonon bands. The light atom with the largest share is Al (34%), which is nearest to O at 1.73 Å and O at 1.79 Å.", "r²SCAN": 806.0, "HSE06": 813.0, "PBEsol": 780.0, "RPBE": 796.0}, {"member": "Al_Zn–Li_Zn(0)", "note": "In r²SCAN it lies 27% above the host's phonon bands. The light atom with the largest share is Al (38%), which is nearest to O at 1.76 Å and O at 1.80 Å.", "r²SCAN": 740.0, "HSE06": 744.0, "PBEsol": 713.0, "RPBE": 735.0}, {"member": "Al_Zn–Na_Zn(0)", "note": "In r²SCAN it lies 31% above the host's phonon bands. The light atom with the largest share is Al (36%), which is nearest to O at 1.75 Å and O at 1.79 Å.", "r²SCAN": 765.0, "HSE06": 769.0, "PBEsol": 739.0, "RPBE": 764.0}, {"member": "Al_Zn–Mg_Zn(+1)", "note": "In r²SCAN it lies 20% above the host's phonon bands. The light atom with the largest share is Al (40%), which is nearest to O at 1.79 Å and O at 1.79 Å.", "r²SCAN": 699.0, "HSE06": 700.0, "PBEsol": 674.0, "RPBE": 699.0}, {"member": "Al_Zn–Cu_Zn(+1)", "note": "In r²SCAN it lies 23% above the host's phonon bands. The light atom with the largest share is Al (37%), which is nearest to O at 1.77 Å and O at 1.79 Å.", "r²SCAN": 716.0, "HSE06": 714.0, "PBEsol": 694.0, "RPBE": 714.0}, {"member": "Al_Zn–Cu_Zn(0)", "note": "In r²SCAN it lies 30% above the host's phonon bands. The light atom with the largest share is Al (36%), which is nearest to O at 1.75 Å and O at 1.79 Å. Its form may be metastable in r²SCAN.", "r²SCAN": 759.0, "HSE06": 769.0, "PBEsol": 732.0, "RPBE": 745.0}, {"member": "Ag_Zn–Al_Zn(+1)", "note": "In r²SCAN it lies 29% above the host's phonon bands. The light atom with the largest share is Al (36%), which is nearest to O at 1.76 Å and O at 1.79 Å.", "r²SCAN": 751.0, "HSE06": 752.0, "PBEsol": 723.0, "RPBE": 747.0}, {"member": "Ag_Zn–Al_Zn(0)", "note": "In r²SCAN it lies 32% above the host's phonon bands. The light atom with the largest share is Al (36%), which is nearest to O at 1.75 Å and O at 1.79 Å.", "r²SCAN": 771.0, "HSE06": 775.0, "PBEsol": 742.0, "RPBE": 769.0}, {"member": "Al_Zn–Sn_Zn(+1)", "note": "In r²SCAN it lies 25% above the host's phonon bands. The light atom with the largest share is Al (30%), which is nearest to O at 1.76 Å and O at 1.78 Å. Its form may be metastable in r²SCAN.", "r²SCAN": 729.0, "HSE06": 748.0, "PBEsol": 655.0, "RPBE": 715.0}], "agreement": {"margin": 10.0, "all methods": {"on_each_member's_sign": {"agree": 9, "disagree": 0}, "on_each_pair's_order": {"agree": 26, "disagree": 2, "too_close_to_tell": 8}}, "HSE06 against r²SCAN": {"on_each_member's_sign": {"agree": 9, "disagree": 0}, "on_each_pair's_order": {"agree": 29, "disagree": 0, "too_close_to_tell": 7}, "mean_difference": 5.33, "mean_absolute_difference_as_percent_of_the_mean_size": 0.8, "mean_absolute_difference_in_changes_between_members_as_percent_of_their_mean_size": 18.0}, "PBEsol against r²SCAN": {"on_each_member's_sign": {"agree": 9, "disagree": 0}, "on_each_pair's_order": {"agree": 29, "disagree": 2, "too_close_to_tell": 5}, "mean_difference": -31.6, "mean_absolute_difference_as_percent_of_the_mean_size": 4.2, "mean_absolute_difference_in_changes_between_members_as_percent_of_their_mean_size": 32.9}, "RPBE against r²SCAN": {"on_each_member's_sign": {"agree": 9, "disagree": 0}, "on_each_pair's_order": {"agree": 31, "disagree": 0, "too_close_to_tell": 5}, "mean_difference": -5.78, "mean_absolute_difference_as_percent_of_the_mean_size": 0.8, "mean_absolute_difference_in_changes_between_members_as_percent_of_their_mean_size": 16.7}}}]}